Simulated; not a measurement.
{"series": "Adsorption of ClF3 on rutile SnO₂(110)", "what_changes": "how the surface is ended", "about": "These values are gathered from the members' own records, and the series may have further members that aren't given here. A pair of members is compared in the methods that have both. The methods disagree on it if two put it in opposite orders, each by more than any stated margin, and it's otherwise too close to tell if one is within that margin. Signs are counted likewise. A percentage is null where the mean size is within the margin. Agreement between methods doesn't show that they're right.", "quantities": [{"quantity": "adsorption energy, in eV", "methods_and_checks": ["Plane-wave PAW DFT, with one adsorbate in a periodic slab's cell. A learned potential proposed the poses, r²SCAN+rVV10 relaxed the best, and the other functionals took its lowest structure, which they relaxed again on metals and left as it was elsewhere, so another form may be lower in them. Each value is for the lowest structure found in which the adsorbate stays whole, counted from the clean slab and the free adsorbate, and is negative for binding. A member that reacted in every start, or in effect in its lowest structure, is missing. Reactions weren't searched for and no barrier was calculated, so a member with no remark on a lower product may be only metastable too. Members can also differ in their cell, as each one's coverage shows, and unlike surfaces in their slab's thickness and in how fully they're ended."], "members": [{"member": "bare rutile SnO₂(110)", "note": "0.8 per nm²; F bonded to the surface's Sn at 2.14 Å; the search also met a lower product of a reaction, at -4.38 eV in r²SCAN+rVV10; its class is unchecked against measurements", "r²SCAN+rVV10": -1.13, "rev-vdW-DF2": -0.82, "RPBE-D3": -0.61, "HSE06-D3": -0.96, "ωB97M-V": -1.18}, {"member": "fluorinated rutile SnO₂(110), with 4.7 terminal F and 4.7 bridging F per nm²", "note": "0.8 per nm²; F bonded to the surface's Sn at 2.15 Å; its class is unchecked against measurements", "r²SCAN+rVV10": -0.53, "rev-vdW-DF2": -0.31, "RPBE-D3": 0.01, "HSE06-D3": -0.3, "ωB97M-V": -0.46}, {"member": "hydroxylated rutile SnO₂(110), with 4.7 terminal OH and 4.7 bridging OH per nm²", "note": "0.8 per nm²; Cl bonded to the surface's O at 1.98 Å, hydrogen-bonded, with 1 O–H bond of the slab opened; its class is unchecked against measurements", "r²SCAN+rVV10": -0.96, "rev-vdW-DF2": -0.92, "RPBE-D3": -0.72, "HSE06-D3": -0.7, "ωB97M-V": -0.56}], "agreement": {"margin": 0.05, "all methods": {"on_each_member's_sign": {"agree": 2, "disagree": 0, "too_close_to_tell": 1}, "on_each_pair's_order": {"agree": 2, "disagree": 1}}, "rev-vdW-DF2 against r²SCAN+rVV10": {"on_each_member's_sign": {"agree": 3, "disagree": 0}, "on_each_pair's_order": {"agree": 2, "disagree": 1}, "mean_difference": 0.19, "mean_absolute_difference_as_percent_of_the_mean_size": 21.8, "mean_absolute_difference_in_changes_between_members_as_percent_of_their_mean_size": 45.0}, "RPBE-D3 against r²SCAN+rVV10": {"on_each_member's_sign": {"agree": 2, "disagree": 0, "too_close_to_tell": 1}, "on_each_pair's_order": {"agree": 2, "disagree": 1}, "mean_difference": 0.433, "mean_absolute_difference_as_percent_of_the_mean_size": 49.6, "mean_absolute_difference_in_changes_between_members_as_percent_of_their_mean_size": 50.0}, "HSE06-D3 against r²SCAN+rVV10": {"on_each_member's_sign": {"agree": 3, "disagree": 0}, "on_each_pair's_order": {"agree": 3, "disagree": 0}, "mean_difference": 0.22, "mean_absolute_difference_as_percent_of_the_mean_size": 25.2, "mean_absolute_difference_in_changes_between_members_as_percent_of_their_mean_size": 15.0}, "ωB97M-V against r²SCAN+rVV10": {"on_each_member's_sign": {"agree": 3, "disagree": 0}, "on_each_pair's_order": {"agree": 3, "disagree": 0}, "mean_difference": 0.14, "mean_absolute_difference_as_percent_of_the_mean_size": 19.8, "mean_absolute_difference_in_changes_between_members_as_percent_of_their_mean_size": 75.0}}}]}